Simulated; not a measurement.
{"what": "One Ar atom of 15 eV hits Mo(110), with half a layer of O in threefold hollows (2×1), along the normal, as an ion from a plasma would", "aimed_at": "point 1 of an evenly scattered sequence", "series": "Other records change one of the energy, the projectile, the angle, the aim and the surface.", "method": "Born–Oppenheimer dynamics on r²SCAN forces from plane-wave PAW DFT in VASP, at a cutoff of 400 eV, with the PAW files Mo_sv_GW, O_GW_new and Ar_GW, the Γ point, Gaussian smearing of 0.2 eV and no dipole correction. Our script moved the atoms by velocity Verlet, with a varying time step. The slab was relaxed in r²SCAN, to forces of 0.03 eV/Å, and starts at rest, with no thermal or zero-point motion. The Ar arrives as a neutral atom with 15 eV far from the surface, and stands for an ion that has been neutralised on its way in. The atoms at the slab's back are on weak springs, with friction and a mass of at least 16 daltons, so that they take up the shock as a deep solid would. Atoms over 5.4 Å to the side of the first contact have a weaker friction, which takes up what would have spread sideways, unless the projectile has touched them or they're off their sites. Spin-polarised states are tried as atoms come loose, but only for H and for those with two or more unpaired electrons when free, and not always for fast ones, which can be taken out from 1 Å beyond a bond's length. If a trial's state is lower, and the atom or group that gains the moment is loose, that gets the difference back as motion, having been pulled back by too high a state. Otherwise the difference is lost. Whatever comes clear of the slab is taken out of the cell, and its energy is corrected for the rest of its way by calculating it and the slab apart. The run ends 60 fs after the last atom had 1 eV or was on its way out, or at a limit of time or steps. It goes on for up to 510 fs after the hardest collision while a halogen, or a projectile heavier than He, is driven in and most of the energy is potential, since it may then rebound. If a bond has changed, an atom other than H is over 2 Å from its place, or the slab has gained or lost an atom, it's then relaxed with its back held, which is a sudden quench.", "surface": "The slab was cut from the bulk crystal, with 4 atomic layers. The lowest 2 are held at the bulk's places. The pattern of O is borrowed from W(110). For this impact it was repeated sideways, to 1.62 times the area and thickened by 2.2 Å of its crystal. The cell is Mo₁₃₀O₁₃, over 182 Å², and 10.0 Å thick. Here only 26 atoms count as its back, and the rest are free.", "known_errors": "This is one trajectory, and no yield or mean. The first collision changes smoothly with the aim and the energy, but what leaves and what damage stays can change wholly with a shift of a few tenths of an Å, as a real surface's vibrations would bring. The surface is undamaged, where one under a plasma is soon disordered. The electrons stay in their ground state, so an ion's neutralisation energy and any heating of the electrons are left out. Along the part of its path that lies no more than 1 Å outside the slab, Lindhard and Scharff's formula puts the projectile's loss to them at 1.0 eV (7% of its energy), which is only a rough guide for so slow an atom. The usual cells' sizes and frictions were tested with the learned potential NEP89 and a ZBL repulsion, on 780 impacts of Ar at 25 to 75 eV on 13 surfaces, against cells of about 800 to 1,500 atoms, which for the amorphous ones were wider but no deeper. The projectile's fate was the same in 97%, and the energy that it kept differed by a mean 0.4% of the impact's. Where either cell lost an atom off its top, both lost as many in about 70%. The counts of broken bonds differed by 28% of their mean. This sort of impact hasn't been checked against measurements.", "depths": "Depths count down from the host's top, which is the highest atom of its own elements in the slab at rest, outside any loose molecule, and are negative above that. Bonds are judged by distance.", "first_atoms_near_the_line_of_flight_in_r²SCAN": [{"atom": "Mo", "depth_Å": 0.08, "off_the_line_by_Å": 0.97, "bonded_to": "10 Mo and 1 O", "its_shortest_bond_Å": 2.03, "Bader_charge_e": 0.36}, {"atom": "Mo", "depth_Å": 0.0, "off_the_line_by_Å": 1.7, "bonded_to": "10 Mo and 2 O", "its_shortest_bond_Å": 2.04, "Bader_charge_e": 0.61}, {"atom": "Mo", "depth_Å": 2.27, "off_the_line_by_Å": 1.25, "bonded_to": "14 Mo", "its_shortest_bond_Å": 2.7, "Bader_charge_e": 0.04}, {"atom": "Mo", "depth_Å": 2.27, "off_the_line_by_Å": 1.61, "bonded_to": "14 Mo", "its_shortest_bond_Å": 2.7, "Bader_charge_e": 0.04}], "outcome_in_r²SCAN": "The Ar is reflected, and keeps 5.19 eV (34.6% of its energy). Nothing else leaves within 301 fs. No bond is left broken or new.", "the_trajectory_in_r²SCAN": {"fs": 301, "steps": 115, "the_projectile's_greatest_depth_Å": -1.12, "its_closest_approaches_Å": {"Mo": 1.77, "O": 2.53}, "what_came_clear": [{"what": "Ar", "through": "the top", "clear_after_fs": 125, "kinetic_energy_far_away_eV": 5.19, "degrees_from_the_normal": 26, "turned_by_degrees": 154, "cost_of_the_rest_of_its_way_when_taken_out_eV": 0.03}], "greatest_kinetic_energy_of_one_of_the_slab's_atoms_eV": {"Mo": {"in_the_trajectory": 4.55, "from_a_head-on_collision_of_two_free_atoms": 12.45}, "O": {"in_the_trajectory": 0.21, "from_a_head-on_collision_of_two_free_atoms": 12.25}}, "where_the_energy_is_at_the_end_eV": {"the_motion_of_all_that_left": 5.19, "the_motion_of_all_that_stayed": 3.27, "potential_energy": 4.37, "taken_up_by_friction": 2.18, "lost_by_the_total's_error": -0.01}, "some_steps": {"columns": ["fs", "the projectile's depth, Å", "its kinetic energy, eV", "its nearest atom, Å", "the slab's kinetic energy, eV", "the potential energy, eV"], "rows": [[1.3, -4.01, 15.03, "O 3.77", 0.0, -0.03], [8.9, -3.36, 15.0, "O 3.30", 0.0, -0.02], [16.6, -2.71, 14.74, "O 2.90", 0.0, 0.22], [24.4, -2.06, 13.54, "Mo 2.35", 0.02, 1.41], [33.0, -1.43, 7.29, "Mo 1.84", 0.44, 7.24], [37.4, -1.22, 3.23, "Mo 1.77", 1.85, 9.95], [52.7, -1.25, 2.8, "Mo 2.08", 6.46, 5.71], [67.5, -1.76, 4.52, "O 2.63", 4.75, 5.72], [81.0, -2.34, 5.07, "O 2.87", 3.26, 6.68], [94.1, -2.93, 5.21, "O 3.23", 3.25, 6.53], [107.0, -3.52, 5.23, "O 3.62", 3.04, 6.72], [119.9, -4.1, 5.22, "O 4.04", 2.48, 7.25], [162.9, null, null, null, 4.4, 5.08], [288.9, null, null, null, 3.19, 4.62]]}}, "the_hardest_collision": {"about": "The step with the greatest force on the projectile, before anything had left. Its potential energy counts from the slab at rest and the projectile far away, and is a single point in each method on r²SCAN's structures. ", "fs": 37.4, "depth_Å": -1.22, "nearest_atom": "Mo", "distance_Å": 1.77, "r²SCAN_force_eV_per_Å": 28.0, "the_projectile's_kinetic_energy_eV": 3.23, "potential_energy_eV": {"r²SCAN": 9.95, "r²SCAN+rVV10": 9.72, "PBEsol": 9.12, "RPBE": 10.62}, "the_methods'_spread": "1.50 eV, which is 10% of the impact's energy"}, "starting_structure": {"about": "36 atoms at and beneath the first contact, relaxed in r²SCAN. All places are in Cartesian Å, with x and y from the aim, and z from the host's top. The line of flight crosses x = y = 0 at z = 3.11.", "cell": [[-9.076, 10.268, 0.0], [-6.353, -12.835, 0.0], [0.0, 0.0, 24.0]], "atoms": ["O 2.35 0.57 1.12", "O -2.19 -2.00 1.12", "O -3.10 0.56 1.12", "O 1.44 3.13 1.12", "O 3.25 -2.00 1.12", "O -1.28 -4.57 1.12", "O -4.01 3.13 1.12", "Mo -1.66 -0.38 0.00", "Mo -0.75 -2.95 0.00", "Mo -2.56 2.19 0.00", "Mo 2.88 2.19 0.00", "Mo 3.79 -0.38 0.00", "Mo 1.97 4.75 0.00", "Mo 0.16 -5.51 0.00", "Mo 4.70 -2.95 0.00", "Mo 0.93 -0.27 -0.08", "Mo 0.03 2.29 -0.08", "Mo 1.84 -2.84 -0.08", "Mo -4.51 -0.27 -0.08", "Mo -3.60 -2.84 -0.08", "Mo -0.88 4.86 -0.08", "Mo 1.94 0.95 -2.22", "Mo -2.60 -1.62 -2.22", "Mo 2.85 -1.62 -2.22", "Mo -3.51 0.95 -2.22", "Mo 1.03 3.51 -2.22", "Mo -1.69 -4.19 -2.22", "Mo -0.80 0.96 -2.27", "Mo 0.11 -1.61 -2.27", "Mo -1.71 3.52 -2.27", "Mo 1.02 -4.18 -2.27", "Mo 4.65 0.96 -2.27", "Mo 1.04 -0.36 -4.49", "Mo 0.13 2.21 -4.49", "Mo -1.69 -0.34 -4.49", "Mo -0.78 -2.90 -4.49"]}, "run_times": ["r²SCAN relaxation in VASP (143 atoms): 10,318 s on 32 vCPUs (AMD EPYC).", "single points of a free atom or molecule in VASP, in several spin states (r²SCAN) (1 atoms): 32 s on 16 vCPUs (AMD EPYC).", "a leg of a r²SCAN trajectory in VASP, 3 runs (144 atoms): 7,345 to 12,375 s each on 32 vCPUs (AMD EPYC, Intel Xeon).", "single points in VASP (r²SCAN, r²SCAN+rVV10, PBEsol, RPBE), 2 runs (143 to 144 atoms): 1,731 to 2,199 s each on 32 vCPUs (AMD EPYC, Intel Xeon).", "single points of a free atom or molecule in VASP, in several spin states (r²SCAN, r²SCAN+rVV10, PBEsol, RPBE) (1 atoms): 54 s on 16 vCPUs (AMD EPYC).", "r²SCAN single point in VASP, with Bader's charges by critic2 (143 atoms): 1,373 s on 32 vCPUs (Intel Xeon)."]}